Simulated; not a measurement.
{"formula": "Fr4O5At", "space_group": "I4", "property": "effective masses", "method": {"name": "r²SCAN+rVV10 without spin–orbit coupling or phonons, as the bare bands' conductivity masses, averaged over each edge's carriers at 300 K", "program": "The DFT code and BoltzTraP2 26.3.1"}, "notes": ["A carrier's mass is the harmonic mean over directions.", "The distance to the next band is the least at one k-point, among the states within 0.1 eV of the edge.", "The masses are averaged over magnetic domains.", "Spin–orbit coupling on its heavy atoms can change the masses markedly.", "The moments are held in their order, which a real crystal may have lost at 300 K. Another order, even of nearly the same energy, can halve or double a heavy mass.", "The magnetic cell is 4 times as large as the crystal's primitive cell. That folds the bands, so the next band can be the same one, brought from another wavevector.", "The remaining notes are on the crystal's structure and ground state.", "Nearly all the compounds of At and Fr from which the hull is built are copies of like elements' compounds, so a missing competing phase is likelier than usual.", "Spin–orbit coupling, left out unless a result names it, is strong in At. In our r²SCAN tests it raised four astatides' formation energies by 0.2 eV per At atom, lowered KAtF₄'s by as much, and narrowed the astatides' gaps by up to 0.9 eV.", "r²SCAN+rVV10 can choose the wrong magnetic order, or give one to a crystal that really has none."], "caution": "Some of these results are doubtful; see the notes after them.", "values": {"electron_mass_mₑ": 6.4, "electron_masses_by_direction_mₑ": {"in the ab plane": 4.6, "along c": 28}, "electron_density_of_states_mass_mₑ": 4.6, "effective_density_of_conduction_states_at_300_K_per_cm3": 2.5e+20, "distance_to_the_next_conduction_band_of_its_spin_eV": 0.0, "hole_mass_mₑ": 14, "hole_masses_by_direction_mₑ": {"in the ab plane": 12, "along c": 21}, "hole_density_of_states_mass_mₑ": 12, "effective_density_of_valence_states_at_300_K_per_cm3": 1e+21, "distance_to_the_next_valence_band_of_its_spin_eV": 0.0}, "structure": {"cell": {"a": 9.146, "c": 6.085}, "sites": [["Fr", "8c", 0.0948, 0.3023, 0], ["O", "2a", 0, 0, 0.1563], ["O", "8c", 0.0773, 0.2119, 0.5081], ["At", "2a", 0, 0, 0.4763]], "relaxed_in": "r²SCAN+rVV10", "starting_structure": "a guess, made by putting other elements into another crystal's structure, with its cell estimated from like compounds, by learned potentials and a fit to DFT's volumes"}, "ground_state": {"method": "r²SCAN+rVV10", "program": "dft", "energy_above_hull_meV_per_atom": 6, "magnetic_order": "antiferromagnetic"}, "notes_on_the_results": {"notes": ["The gap of these bands, 0.81 eV, is well under HSE06's, 1.61, so their edges may be other states than the real ones, or have other shapes.", "A check of the slopes at some points suggests that the interpolation makes the holes about 7% too light.", "The remaining notes are on the crystal's structure and ground state.", "The ground state's band edges weren't searched for again with spin–orbit coupling, so its gap with that may be too wide.", "Where a spin is spread over several atoms, as here, the gap in r²SCAN+rVV10 was typically about half of HSE06's in our tests."], "on_the_method": {"known_error": "We have no test on magnets or on bands as narrow as its electrons' and holes', whose masses depend strongly on the functional, and whose real carriers often hop as small polarons."}}, "run_times": {"this_property": ["r²SCAN+rVV10 single point with band energies, 6 runs (40 atoms, 48 k-points, spin-polarised): from 5.8 min (bands at 31 k-points) to 82 min (bands at 320 k-points) on 16 vCPUs, summing to 2.5 h.", "BoltzTraP2, band interpolation and Boltzmann transport (40 atoms, 12 bands, 282 irreducible k-points): 3 s on 4 vCPUs (AMD EPYC).", "Together these used 40 vCPU-hours."]}}